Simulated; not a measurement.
{"reaction": "Rh(acac)(cod) + CH3OH → RhH(CH3O)(acac)(cod)", "what": "Oxidative addition in the gas: the metal inserts into the O–H bond of CH3OH.", "abbreviations": {"acac": "acetylacetonate, C5H7O2", "cod": "1,5-cyclooctadiene, C8H12"}, "about": "One reaction of two uncharged molecules in the gas. The first is a precursor for atomic layer or chemical vapour deposition, a fragment of one or the product of its earlier exchanges, and the other a co-reactant, etchant, by-product or radical that it may meet. Such reactions run where doses overlap, and are only analogues of those on a surface. The reaction was listed by rule, so the same pair may react faster in another way, and its molecules may never have been made. Each is taken as a monomer, though some, such as BH3 and many of Al's, dimerise. Formulas show which atoms are joined, and no multiple bonds.", "method": {"program": "PySCF 2.15.1, in Gaussian basis sets with density fitting. Elements beyond Kr have scalar-relativistic core potentials, and lighter ones no relativity.", "search": "The learned potential OrbMol-v2 searched each molecule's shapes, conformers and spins. It sought the path from random guesses with the bonds half made, and by drawing the free molecules together, and followed each saddle down on both sides. Isomers of one complex are taken to interconvert freely.", "structures": "The lowest few forms of each molecule and the lowest path's saddles were relaxed in ωB97X-D3(BJ), in def2-TZVP with def2-SVP on C and H. So were that path's intermediates, and the reactants' complex and the deepest one where the potential binds them by over 34 kJ/mol, in one whole spin. That functional also gave the harmonic vibrations (by finite differences), the dipoles, the Mayer bond orders and the Hirshfeld charges, whose free atoms are spherical, spin-restricted Hartree–Fock ones.", "energies": "Single points on those structures in def2-TZVPD, with no counterpoise correction. ωB97M-V is the main method, and each molecule has the spin that is lowest in it. Open shells are unrestricted, and so is a singlet saddle, pair's complex or molecule with a partly filled d shell, where ωB97X-D3(BJ) finds that lower. Those states were tested for stability only in that functional, from which the others start. The d⁰ molecules of Cr, Ru and Os were tested too, unless a doubt says otherwise, but are taken as open shells only where all four functionals prefer that by 8 kJ/mol or more, since exact exchange favours it. Other singlet molecules are restricted and untested. r²SCAN has no exact exchange, and usually puts barriers too low. Spin–orbit coupling is left out, but for the levels of free O, OH and halogen atoms, which are from separate first-order PBE0 runs in our DFT code.", "thermal_terms": "Ideal gases at 1 bar, of rigid rotors with unscaled harmonic vibrations, each in one conformer. The entropy of modes under about 100 cm⁻¹ is damped by Grimme's formula. All the methods share these terms.", "rates": "Transition-state theory from the free reactants over each saddle, with Eckart's tunnelling. That is in series with their meeting, as hard spheres 5 Å across, and with the products' parting, by detailed balance with such a meeting (or for a single product, with its falling apart at kT/h). They're forward rates, in the limit of high pressure, with any complex in a steady state. An error of 10 kJ/mol changes one eightfold at 300 °C. The shared entropies' error can be tenfold too, and isn't in the spread."}, "known_errors": ["Against measurements on small molecules, ωB97M-V missed three of our five marks. Its reaction enthalpies are off by 7 kJ/mol on average (8%) in 27 cases with no transition metal, which passed, and by 20 (24%) in 14 with one, which missed. Its 16 rates of abstraction are off threefold on average, which passed. Its 12 other rates are off twentyfold, and their changes between like cases by 106%, which missed. The worst are its only two of transition metals: Ti(NMe2)4 with NH3 is ten million times too slow, for no known reason, and Fe(CO)4 with H2, which changes spin, 20,000 times too fast. Its 20 activation energies are off by 7 kJ/mol (42%), which missed. In that order CCSD(T), which lacks that Ti case, is off by 6%, 16%, elevenfold, eightfold and 21%. Four more cases have no calculated rate. Nearly all the rates are of silanes and germanes, and none is of Mo, W, Ru, Rh or Ir, nor of an exchange between centres, a silylation, an addition to an oxo or a transfer of O.", "In 47 random cases with a rate, most of them small, a separate search from other random starts gave one over ten times higher in 1 (2%), by 300,000 times, and over ten times lower in 2.", "DFT refines only the potential's lowest saddle for a stage, unless that fails. "], "molecules": {"Rh(acac)(cod)": {"spin": "singlet", "charges_e": ["Rh +0.34"], "dipole_D": 0.47, "symmetry_number": 2}, "CH3OH": {"spin": "singlet", "reacting_bonds": ["O–H 0.96 Å, order 0.98"], "charges_e": ["O -0.26"], "dipole_D": 1.78, "symmetry_number": 1}, "RhH(CH3O)(acac)(cod)": {"spin": "singlet", "reacting_bonds": ["Rh–O 1.97 Å, order 0.72", "Rh–H 1.51 Å, order 0.86"], "charges_e": ["Rh +0.49"], "dipole_D": 4.06, "symmetry_number": 1}}, "the_parted_bond_in_the_product": "O–H 2.41 Å, order 0.02", "reaction_enthalpy_at_298_K_kJ_mol": {"ωB97M-V": 93.4, "PW6B95-D3(BJ)": 102.0, "PBE0-D3(BJ)": 102.0, "r²SCAN-D4": 66.7, "range": "35.3 kJ/mol, 39% of their mean size", "signs": "agree"}, "of_which_zero_point_kJ_mol": 2.9, "reaction_entropy_at_298_K_J_mol_K": -177.3, "ωB97M-V_reaction_free_energy_at_1_bar_kJ_mol": {"100 °C": 159.9, "200 °C": 178.0, "300 °C": 195.9, "400 °C": 213.6}, "paths": [{"whole_spin": "singlet", "tries": 184, "path": "The lowest found. A lower one may exist.", "stages": [{"saddle_between": "the reactants' complex and the product, by descents on the potential, whose saddle is like this one", "imaginary_mode_cm-1": "1198i", "enthalpy_over_the_free_reactants_at_298_K_kJ_mol": {"ωB97M-V": 160.6, "PW6B95-D3(BJ)": 166.0, "PBE0-D3(BJ)": 159.9, "r²SCAN-D4": 126.1, "range": "39.9 kJ/mol, 26% of their mean size", "signs": "agree"}, "of_which_zero_point_kJ_mol": -5.0, "entropy_at_298_K_J_mol_K": -171.3, "parting": ["O–H 1.49 Å, order 0.29"], "forming": ["Rh–O 2.07 Å, order 0.49", "Rh–H 1.56 Å, order 0.62"], "charge_on_the_first_reactants_atoms_e": 0.2, "structure_Å": "Rh 0.00 0.00 0.00; C 0.98 -1.21 -4.06; H 1.42 -2.19 -3.81; H -0.06 -1.38 -4.36; H 1.54 -0.76 -4.89; C 1.00 -0.35 -2.81; O 0.29 -0.82 -1.86; C 1.76 0.83 -2.82; H 2.29 1.06 -3.74; C 1.95 1.73 -1.73; C 2.86 2.92 -1.95; H 2.32 3.84 -1.68; H 3.24 2.99 -2.98; H 3.72 2.83 -1.26; O 1.43 1.64 -0.59; C -0.72 -0.05 2.04; H 0.00 -0.67 2.57; C -0.30 1.24 1.71; H 0.72 1.52 1.99; C -1.26 2.39 1.40; H -0.81 3.33 1.77; H -2.19 2.25 1.98; C -1.56 2.53 -0.10; H -2.53 3.03 -0.26; H -0.80 3.19 -0.55; C -1.51 1.21 -0.84; H -1.26 1.29 -1.91; C -2.09 0.01 -0.41; H -2.23 -0.76 -1.17; C -2.96 -0.09 0.83; H -3.77 -0.82 0.65; H -3.46 0.87 1.00; C -2.16 -0.52 2.07; H -2.14 -1.62 2.13; H -2.65 -0.17 3.00; C 2.37 -1.79 -0.06; H 2.87 -1.01 -0.68; H 3.15 -2.30 0.53; H 1.92 -2.52 -0.75; O 1.44 -1.23 0.84; H 0.01 -1.47 0.52"}], "lowest_complexes_found": [{"what": "the reactants' complex", "enthalpy_over_the_free_reactants_at_298_K_kJ_mol": {"ωB97M-V": -28.9, "PW6B95-D3(BJ)": -26.1, "PBE0-D3(BJ)": -27.4, "r²SCAN-D4": -28.0, "range": "2.8 kJ/mol, 10% of their mean size", "signs": "agree"}, "entropy_at_298_K_J_mol_K": -146.2, "parting": ["O–H 0.97 Å, order 0.94"], "forming": ["Rh–O 3.85 Å, order 0.00", "Rh–H 3.16 Å, order 0.00"], "charge_on_the_first_reactants_atoms_e": 0.07}]}], "rates": {"°C": [100, 200, 300, 400], "log10_rate_constant_cm3_per_molecule_and_s": {"ωB97M-V": [-37.4, -32.7, -29.6, -27.3], "PW6B95-D3(BJ)": [-38.2, -33.3, -30.1, -27.8], "PBE0-D3(BJ)": [-37.4, -32.6, -29.5, -27.3], "r²SCAN-D4": [-32.6, -28.9, -26.4, -24.7], "range": [5.6, 4.4, 3.7, 3.1]}, "ωB97M-V_log10_chance_per_collision": [-28.0, -23.4, -20.3, -18.1], "ωB97M-V_limited_at_300_°C_by": "a saddle", "ωB97M-V_tunnelling_factor_at_the_highest_saddle": [2.8, 1.8, 1.5, 1.3]}, "doubts": ["A single product has to lose its energy in collisions, so at a reactor's low pressure the rate can be far lower, or the product may fall apart in another way.", "Some of these results are doubtful; see the notes after them."], "notes_on_the_results": {"doubts": ["In ωB97X-D3(BJ) RhH(CH3O)(acac)(cod) has a singlet form at least 132 kJ/mol lower, in which a new O–H bond has formed and a ligand has left the Rh, so it may not last."]}, "run_times": ["search over shapes, conformers and spins, with the learned potential OrbMol-v2, 2 runs (35 to 41 atoms): 163 to 218 s each on 16 vCPUs (AMD EPYC, Intel Xeon).", "ωB97X-D3(BJ) relaxations and vibrations, and single points in four functionals, in PySCF (35 atoms): 6,096 s on 16 vCPUs (AMD EPYC).", "search over shapes, conformers and spins, with the learned potential OrbMol-v2 (6 atoms): 12 s on 4 vCPUs (AMD EPYC).", "ωB97X-D3(BJ) relaxations and vibrations, and single points in four functionals, in PySCF (6 atoms): 31 s on 4 vCPUs (AMD EPYC).", "ωB97X-D3(BJ) relaxations and vibrations, and single points in four functionals, in PySCF (41 atoms): 7,997 s on 32 vCPUs (AMD EPYC).", "search for a reaction's path, with the learned potential OrbMol-v2, 2 runs (41 atoms): 2,806 to 3,328 s each on 16 vCPUs (AMD EPYC).", "ωB97X-D3(BJ) saddle search and vibrations, and single points in four functionals, in PySCF (41 atoms): 7,611 s on 32 vCPUs (AMD EPYC).", "ωB97X-D3(BJ) relaxation of a complex, its vibrations, and single points in four functionals, in PySCF (41 atoms): 8,764 s on 32 vCPUs (AMD EPYC)."]}